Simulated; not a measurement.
{"formula": "GdPo", "space_group": "P-6m2", "property": "relaxed structure and formation energy", "method": {"name": "r²SCAN+rVV10", "program": "our DFT code", "known_error": "On compounds with a large volume per atom in our tests, it missed measured formation enthalpies by 0.06 eV per atom and volumes by 1.7% on average."}, "notes": ["Two compounds that might be among its lowest competing phases, Gd₈Po₃ (structure by analogy, space group C2/m, with 44 atoms in its primitive cell) and Gd₂Po (structure by analogy, space group Pnma, with 36 atoms in its primitive cell), went uncalculated, so the energy above the hull may be too low.", "DFT took every step of the relaxation. No distortion of lower symmetry was looked for, except any that an order of spins or orbitals brings, so the crystal may be unstable against one.", "The values with spin–orbit coupling rest on a further run, with no atom moved and the spins started along c. All the others leave it out. In our tests on six compounds, our DFT code and VASP differed by 0.01 eV per atom on average in the coupling's effect on the formation energy.", "The hull is built from a list of measured and predicted phases of these elements, in the same method. Most of those were relaxed by a learned potential and then loosely by DFT, which in a few left the potential's cell as it was.", "Without spin–orbit coupling, which lowers free atoms of Tl, Pb, Bi and Po, the cohesive energy is too high.", "The density takes Po's mass number as 209.", "The states at the Fermi level are averaged over about 0.1 eV.", "Rough estimates, from structures that learned potentials relaxed, put some other structures of this formula higher, and DFT didn't calculate them.", "Nearly all the compounds of Po from which the hull is built are copies of like elements' compounds, so a missing competing phase is likelier than usual.", "Polonium has no stable isotope, so this crystal is radioactive."], "caution": "Some of these results are doubtful; see the notes after them.", "structure": {"cell": {"a": 4.198, "c": 4.215}, "sites": [["Gd", "1a", 0, 0, 0], ["Po", "1d", "1/3", "2/3", 0.5]], "relaxed_in": "r²SCAN+rVV10", "before_relaxation": {"source": "a guess, made by putting other elements into another crystal's structure, with its cell estimated from like compounds, by learned potentials and a fit to DFT's volumes", "space_group": "P-6m2", "cell": {"a": 4.236, "c": 4.199}, "sites": [["Gd", "1a", 0, 0, 0], ["Po", "1d", "1/3", "2/3", 0.5]]}}, "values": {"formation_energy_eV_per_atom": -1.279, "energy_above_hull_meV_per_atom": 0, "cohesive_energy_eV_per_atom": 4.65, "band_gap_eV": 0.0, "states_at_fermi_level_per_eV_per_atom": 0.13, "unenhanced_sommerfeld_coefficient_mJ_per_K2_per_mol_of_atoms": 0.3, "density_g_per_cm3": 9.45, "volume_Å3_per_atom": 32.16, "magnetic_order": "ferromagnetic", "kind_of_order_is_decided_in_this_method": true, "net_moment_μB_per_formula_unit": 7.95, "formation_energy_with_spin_orbit_eV_per_atom": -1.177, "band_gap_with_spin_orbit_eV": 0.0, "states_at_fermi_level_with_spin_orbit_per_eV_per_atom": 0.13, "dimensions_of_bonding": 3, "is_polar": false, "nearest_neighbours_Å": {"Gd–Po": 3.21}, "neighbours": {"Gd": "6 Po at 3.21 Å [trigonal prism]", "Po": "6 Gd at 3.21 Å [trigonal prism]"}, "lowest_mixture_of_other_formulas": [{"formula": "Gd4Po3", "space_group": "I-43d", "share_of_atoms": 0.583, "formation_energy_eV_per_atom": -1.081, "structure_is_by_analogy": true}, {"formula": "Gd2Po3", "space_group": "Fddd", "share_of_atoms": 0.417, "formation_energy_eV_per_atom": -1.317, "structure_is_by_analogy": true}], "energy_above_that_mixture_meV_per_atom": -100}, "notes_on_the_results": {"notes": ["The formation energy is relative to ferromagnetic hcp Gd and simple cubic Po.", "The relaxed crystal is itself among the listed phases, one built by analogy with a form of GdTe.", "Its electrons could fill whole bands, but these overlap the next by at least 0.91 eV.", "r²SCAN+rVV10 can choose the wrong magnetic order in a metal."]}, "run_times": {"relaxation_and_ground_state": ["Our DFT code, r²SCAN+rVV10 single point, 9 runs (spin-polarised): from 15 s (2 atoms, 162 k-points) to 78 s (8 atoms, 300 k-points, light settings) on 4 vCPUs (Intel Xeon), summing to 5.8 min.", "Our DFT code, r²SCAN+rVV10 single point, 2 runs (8 atoms, spin-polarised): 53 s (432 k-points) and 86 s (360 k-points, light settings) on 16 vCPUs (Intel Xeon).", "Our DFT code, r²SCAN+rVV10 relaxation, 3 runs (spin-polarised): from 72 s (2 atoms, 12×12×12 k-mesh, 6 steps) to 1.9 min (8 atoms, 243 k-points, 5 steps) on 16 vCPUs (Intel Xeon), summing to 4.8 min.", "Our DFT code, r²SCAN+rVV10 relaxation (4 atoms, 196 k-points, spin-polarised, 8 steps): 2.0 min on 4 vCPUs (Intel Xeon).", "Our DFT code, r²SCAN+rVV10 single point with band energies (2 atoms, 16×16×16 k-mesh, bands at 278 k-points, spin-polarised): 1.9 min on 4 vCPUs (Intel Xeon).", "Our DFT code, r²SCAN+rVV10 single point with density of states (2 atoms, 14×14×14 k-mesh, spin-polarised): 85 s on 4 vCPUs (Intel Xeon).", "Our DFT code, r²SCAN+rVV10+SOC single point with density of states (2 atoms, 14×14×14 k-mesh): 4.4 min on 16 vCPUs (Intel Xeon).", "Together these used 3.8 vCPU-hours."]}}